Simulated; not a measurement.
{"formula": "Ir3Ga2S2", "space_group": "R-3m", "property": "plasma frequency and Fermi velocity", "method": {"name": "r²SCAN", "program": "The DFT code and BoltzTraP2 26.3.1", "known_error": "In our tests on 28 metals, its plasma frequencies missed the measured ones by 13% in the median and were mostly too high, most of all in the magnets Fe and FeSn, at 1.7 and 2.6 times the measured."}, "notes": ["BoltzTraP2 interpolated the bands from 231 irreducible k-points. The sums over the Fermi surface are at 300 K, without spin–orbit coupling. The plasma frequency is Drude's, unscreened. All electrons are taken to have one mean free path λ, which isn't calculated. Correlations that make electrons heavier are left out."], "values": {"plasma_frequency_eV": 3.42, "rms_fermi_velocity_1e5_m_per_s": 3.78, "resistivity_times_mean_free_path_1e-16_ohm_m2": 16.7, "lowest_plasma_frequency_eV": 3.39, "highest_plasma_frequency_eV": 3.43, "resistivity_times_mean_free_path_along_best_axis_1e-16_ohm_m2": 16.2, "resistivity_times_mean_free_path_along_worst_axis_1e-16_ohm_m2": 17.0}, "structure": {"cell": {"a": 5.551, "c": 12.699}, "sites": [["Ir", "9d", 0.5, 0, 0.5], ["Ga", "3a", 0, 0, 0], ["Ga", "3b", 0, 0, 0.5], ["S", "6c", 0, 0, 0.2951]], "relaxed_in": "r²SCAN", "starting_structure": "a guess, made by putting other elements into a known structure and scaling its cell"}, "ground_state": {"method": "r²SCAN", "program": "dft", "energy_above_hull_meV_per_atom": 150, "magnetic_order": "none"}, "notes_on_the_results": {"notes": ["The plasma frequency is 3.43 eV in the ab plane and 3.39 along c, with a root mean square of 3.42. On their own k-mesh, these sums have 0.51 states per eV and atom at the Fermi level.", "The resistivity times λ is 17.0 × 10⁻¹⁶ Ω m² in the ab plane and 16.2 along c, with a harmonic mean of 16.7."]}, "run_times": {"this_property": ["r²SCAN single point with band energies, 2 runs (7 atoms, 432 k-points): 18 s (bands at 85 k-points) and 31 s (bands at 231 k-points) on 4 vCPUs (Intel Xeon).", "r²SCAN single point with band energies (7 atoms, 432 k-points, bands at 320 k-points): 11 s on 16 vCPUs (Intel Xeon).", "BoltzTraP2, band interpolation and Boltzmann transport, 2 runs (7 atoms, 3 bands): 3 s (85 irreducible k-points) and 3 s (231 irreducible k-points) on 4 vCPUs (Intel Xeon).", "Together these used 6.6 vCPU-minutes."]}}